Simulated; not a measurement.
{"formula": "La2Pd3Ge3", "space_group": "Pmmn", "property": "orbital make-up of the electronic states", "method": {"name": "r²SCAN, with Löwdin's projections of the states", "program": "our DFT code", "known_error": "In our tests on 61 crystals, our DFT code and VASP agreed within 0.05 eV on a centre and 1 point on a share nine times in ten, but another choice of orbitals often changes a share by 10 to 60% of itself, and typically moves a centre by 0.1 eV, or by 0.3 for an early metal's d and 0.7 for a metal's p."}, "notes": ["Our DFT code projects the states on free atoms' orbitals, made orthogonal by Löwdin's method, and our own script averages over energy, so counts and shares are approximate.", "A shell's centre is the mean energy of the middle 80% of its filled states, over all its element's atoms, and its marks are the means around their 10% and 90% points. Its count includes its share of the bonds, so a formally empty shell has one too.", "Energies are from the Fermi level, and states are counted down to −12 eV, or −17 for La 5d, Ge 4s and Ge 4p. A shell may have gaps between its marks, so its centre is a mean and needn't be a level. Weight in a distant band can pull a mark far out, and the centre too.", "Densities of states are of both spins, and are converged to about 5%, except beside narrow peaks and in dips. Those at the Fermi level are averaged over about 0.1 eV, so beside a steep edge they take in its tail.", "The rest of the states lies in shells that aren't named, such as most elements' outer s, or in no orbital, as between the atoms. Most metals' empty p shells aren't projected on, so their neighbours' counts and shares take in part of that weight.", "The d shell of La is wide enough to take in part of the neighbours' states, so its weight in the filled states and at the Fermi level can be too high.", "The f shell of La is empty in the free atom, so its count is mixed in from other states, and its weight in the filled states and at the Fermi level depends much on the projection."], "structure": {"origin_choice": 2, "cell": {"a": 4.296, "b": 4.362, "c": 17.756}, "sites": [["La", "2a", 0.25, 0.25, 0.1459], ["La", "2b", 0.25, 0.75, 0.3545], ["Pd", "2a", 0.25, 0.25, 0.5029], ["Pd", "2a", 0.25, 0.25, 0.7854], ["Pd", "2b", 0.25, 0.75, 1.0016], ["Ge", "2a", 0.25, 0.25, 0.9257], ["Ge", "2b", 0.25, 0.75, 0.574], ["Ge", "2b", 0.25, 0.75, 0.7161]], "relaxed_in": "r²SCAN", "starting_structure": "a guess, made by putting other elements into another crystal's structure, and relaxing or resizing it with learned potentials"}, "values": {"filled_shells": {"La 5d": {"electrons_per_atom": 2.0, "centre_eV": -2.4, "lower_mark_eV": -7.3, "upper_mark_eV": -0.3}, "La 4f": {"electrons_per_atom": 0.2, "centre_eV": -1.84, "lower_mark_eV": -4.9, "upper_mark_eV": -0.2}, "Pd 4d": {"electrons_per_atom": 9.2, "centre_eV": -3.45, "lower_mark_eV": -4.8, "upper_mark_eV": -1.9}, "Ge 4s": {"electrons_per_atom": 1.4, "centre_eV": -8.82, "lower_mark_eV": -10.1, "upper_mark_eV": -3.9}, "Ge 4p": {"electrons_per_atom": 2.9, "centre_eV": -2.84, "lower_mark_eV": -5.3, "upper_mark_eV": -0.5}}, "states_at_the_fermi_level_per_eV_per_atom": 0.54, "mean_states_per_eV_per_atom_in_ranges_from_the_fermi_level": {"−1.5 to 0 eV": 0.6, "−0.3 to 0 eV": 0.53, "0 to 0.3 eV": 0.54, "0 to 1.5 eV": 0.45}, "shares_at_the_fermi_level_percent": {"Ge 4p": 34, "La 5d": 30, "Pd 4d": 22, "La 4f": 4, "Ge 4s": 3, "the rest": 7}, "states_at_the_fermi_level_per_eV_per_atom_of_its_element": {"La 5d": 0.65, "La 4f": 0.086, "Pd 4d": 0.32, "Ge 4s": 0.036, "Ge 4p": 0.49}}, "ground_state": {"method": "r²SCAN", "program": "our DFT code", "energy_above_hull_meV_per_atom": 0, "magnetic_order": "none"}, "notes_on_the_results": {"notes": ["Within 1.5 eV of the Fermi level the density of states, per eV and atom and averaged over about 0.1 eV, is highest (0.91) at −0.65 eV. It stays above half of that from −1.33 to +0.68 eV. Within 1.5 eV of the Fermi level it is lowest (0.31) at +1.35 eV."]}, "run_times": {"this_property": ["Our DFT code, r²SCAN single point with density of states (16 atoms, 192 k-points, 900-point k-mesh for the density of states): 44 s on 16 vCPUs (AMD EPYC)."]}}